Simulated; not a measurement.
{"formula": "CrSiS3", "space_group": "R-3", "property": "altermagnetism and spin splitting", "method": {"name": "r²SCAN+rVV10", "program": "dft", "known_error": "Its classing of a given order agreed with a second analysis for all 137 antiferromagnets in our tests, so it is as sure as the calculated order and structure."}, "notes": ["The remaining notes are on the crystal's structure and ground state.", "Without a U, the gap in r²SCAN+rVV10 of a compound with moments on an open d shell can be several times too narrow.", "r²SCAN+rVV10 can choose the wrong magnetic order, or give one to a crystal that really has none."], "values": {"is_altermagnet": false, "largest_spin_moment_within_a_sphere_μB": 2.76}, "structure": {"cell": {"a": 5.894, "c": 18.845}, "sites": [["Cr", "6c", 0, 0, 0.1663], ["Si", "6c", 0, 0, 0.4414], ["S", "18f", 0.0014, 0.356, 0.4179]], "relaxed_in": "r²SCAN+rVV10", "starting_structure": "a guess, made by putting other elements into another crystal's structure, and relaxing or resizing it with learned potentials"}, "ground_state": {"method": "r²SCAN+rVV10", "program": "dft", "energy_above_hull_meV_per_atom": 25, "magnetic_order": "antiferromagnetic"}, "notes_on_the_results": {"notes": ["In the calculated order, spins are opposed in all of the Cr–Cr pairs at 3.40 Å. The real crystal's pattern can be another.", "It isn't an altermagnet, since an inversion takes one spin's atoms to the other's, which makes the two spins' bands the same at every k-point. None of the orders that were searched is one."]}}